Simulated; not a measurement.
{"material": "P6₃/mmc V₂AlC(10-10) on Fm-3m SrSe(100)", "family": "metals on semiconductors and insulators", "design": {"substrate": "SrSe", "film": "V2AlC", "fit": 1}, "method": "One abrupt interface between two stoichiometric slabs in vacuum, at 0 K, with the film strained to the substrate. Indices are on the axes of each space group's standard setting. Each crystal was relaxed beforehand in r²SCAN+rVV10 in VASP. The learned potential PET-MAD ranked its faces and endings, and with D3 chose the arrangement, and but for magnetic metals and some other magnets set the film's thinning and inner displacements and each slab's far face, which DFT holds as they are. r²SCAN+rVV10 in our DFT code (PAW, 480 eV, dipole correction) relaxed up to 6 Å on each side of the interface, and the same atoms of each slab alone, for up to three pairs of endings. The values are those of the pair with the highest work of separation less the cost of its two cuts, which is the potential's less what the bare slabs gain in DFT. Band edges are those of the unstrained bulk crystals in HSE06, plus any spin–orbit shift from r²SCAN in VASP, lined up by the atoms' potentials in each slab's middle, and followed to the interface along any field there.", "check_against_measurements": {"summary": "The barriers were compared with published measurements on 249 pairs, whatever face was measured and with a pair's two barriers related by its measured gap, and were 0.45 eV off for electrons and 0.53 for holes (root mean square), with the largest misses on wide gaps. Their differences between two substrates under one metal beat predicting none, though for electrons only narrowly without the gaps of over 5 eV, but those between two metals on one substrate didn't: they were 0.44 eV off against 0.38, though 70% of those measured at 0.2 eV or more had the right sign. The works were compared with those of 62 pairs, mostly from liquid drops on ceramics or glass and then raised by 28% (the median by which the solid metals' calculated surface energies exceed their liquids' measured surface tensions), and were 0.76 J/m² too high on average, most of all on nitrides, SiC and diamond, and their differences were worse than predicting none (1.04 against 0.54 J/m²). The dipole is unchecked. Where two metals' barriers were calculated to differ by 0.65 eV or more, the measured difference was typically a third of that, so a ranking of metals is the calculation's, and may not hold in real contacts. The 25 electron barriers that were calculated at 0.6 eV or less, with 1.5 eV or more for holes, were 0.5 eV too low on average. About a fifth of the library was added after this comparison: most of its magnets, ordered alloys and semimetals, every crystal of over 24 atoms, and those with Pr, Nd or a noble gas. Eleven electron barriers with those metals, seven of them Cr's, were then 0.77 eV off, or 0.43 without Cr on BN, which was 2.2 eV too low. Three more were stopped unfinished.", "properties": {"electron barrier": {"bar": "missed, with an error in a change of substrate of 0.63 eV, against a bar of 0.40 and 1.31 for predicting no change", "least_change_taken_as_resolved": "0.65 eV"}, "hole barrier": {"bar": "missed, with an error in a change of substrate of 0.80 eV, against a bar of 0.40 and 1.71 for predicting no change", "least_change_taken_as_resolved": "0.8 eV"}}, "failed": {"a barrier's change between two metals on one substrate": "an error of 0.44 eV, against a bar of 0.40 and 0.38 for predicting no change", "work of separation": "an error in a change of 1.04 J/m², against a bar of 0.45 and 0.54 for predicting no change"}}, "known_limit": "Against measurements of liquid metals on crystals with a gap, this method's works of separation did worse than predicting no change. They are those of ideal, clean faces, and can be many times the measured ones, above all on diamond, SiC and nitrides. Our DFT code often warns that a k-mesh, which is shifted off Γ, lacks the crystal's symmetry. For 107 bulk crystals with that warning, the HSE06 gaps were within 0.1 eV of VASP's. Its effect on the slabs is untested.", "warnings": ["Nothing tests how far the two crystals would react in time, or whether this interface could be grown. Other faces, endings or oxygen contents can give very different values."], "substrate": {"formula": "SrSe", "space_group": "Fm-3m", "lattice_lengths_A": [6.251, 6.251, 6.251], "face": "(100)", "cells_in_the_ending": 1, "outer_planes_before_relaxing": "SrSe, SrSe at 3.1 Å", "on_the_relaxed_bare_face": "each element's outermost atom lies at a depth of 0.0 Å for Se and 0.1 Å for Sr", "hse06_gap_eV": 2.94, "r2scan_rvv10_gap_without_spin_orbit_coupling_eV": 2.6, "spin_orbit_coupling_included": true, "bare_ionisation_energy_eV": 4.91, "bare_electron_affinity_eV": 1.97}, "film": {"formula": "V2AlC", "space_group": "P6_3/mmc", "lattice_lengths_A": [2.88, 2.88, 13.097], "face": "(10-10)", "cells_in_the_ending": 1, "outer_planes_before_relaxing": "Al, V₂ at 0.8 Å, C₂ at 1.7 Å, V₂Al at 2.5 Å", "on_the_relaxed_bare_face": "each element's outermost atom lies at a depth of 0.0 Å for Al, 0.8 Å for V and 1.3 Å for C", "note": "The lattice lengths are the unstrained crystal's, and the bare levels the strained film's.", "bare_work_function_eV": 4.36}, "fit": "3 cells of V₂AlC(10-10) on 6 of SrSe(100), with [1-210] along [011], in 117.2 Å² and 192 atoms; the film is strained by +2.3% and +1.2% in the plane and −0.4% along its normal", "values": {"electron_barrier_eV": 0.84, "hole_barrier_eV": 2.1, "work_of_separation_J_per_m2": 0.7, "shortest_distance_across_A": 2.55, "interface_dipole_eV": 1.55}, "standard_errors": {}, "definitions": {"electron_barrier_eV": "The substrate's conduction edge less the Fermi level.", "hole_barrier_eV": "The Fermi level less the substrate's valence edge.", "work_of_separation_J_per_m2": "The energy to part the interface into two relaxed slabs, with the film still strained.", "shortest_distance_across_A": "The shortest distance between an atom of the substrate and one of the film.", "interface_dipole_eV": "How far joining raises the film's levels against the substrate's, from where a common vacuum level puts them."}, "search": ["the learned potential PET-MAD, with D3's dispersion, relaxed 32 placings, and has a work of separation of 0.80 J/m² for this one", "SrSe ends, before relaxing and in one cell of its face, in SrSe, SrSe at 3.1 Å", "V₂AlC ends, before relaxing and in one cell of its face, in Al, V₂ at 0.8 Å, C₂ at 1.7 Å, V₂Al at 2.5 Å"], "other_endings": [], "bonding": "shortest distance across 2.55 Å (V–Se, the film's atom first); contacts within 1.17 times their covalent radii and 0.7 Å of both atoms' shortest: V–Se 5.1 per nm² at 2.55–2.76 Å, Al–Sr 3.4 per nm² at 2.91–3.46 Å, C–Sr 3.4 per nm² at 2.99 Å, V–Sr 3.4 per nm² at 3.40–3.41 Å", "structure": {"cell_A": [[8.84, 0.0, 0.0], [0.0, 13.261, 0.0], [0.0, 0.0, 43.2]], "symbols": "Sr Se Sr Se Sr Se Sr Se Sr Se Sr Se Sr Se Sr Se Sr Se Sr Se Sr Se Sr Se Sr Se Sr Se Sr Se Sr Se Sr Se Sr Se Sr Se Sr Se Sr Se Sr Se Sr Se Sr Se Sr Se Sr Se Sr Se Sr Se Sr Se Sr Se Sr Se Sr Se Sr Se Sr Se Sr Se Sr Se Al V V C C V V Al V V Al C C V V Al V V Al C C V V Al V V Al C C V V Al V V Al C C V V Al Al V V C C V V Al V V Al C C V V Al V V Al C C V V Al V V Al C C V V Al V V Al C C V V Al Al V V C C V V Al V V Al C C V V Al V V Al C C V V Al V V Al C C V V Al V V Al C C V V Al", "substrate_atoms": 72, "positions_from_the_learned_potential_A": [[2.21, 2.21, 6.67], [0.0, 0.0, 6.59], [0.0, 0.0, 9.71], [2.21, 2.21, 9.73], [2.21, 2.21, 12.84], [0.0, 0.0, 12.84], [0.0, 0.0, 15.97], [2.21, 2.21, 15.97], [2.21, 2.29, 19.02], [8.81, 13.26, 18.96], [0.13, 13.25, 21.87], [2.21, 2.28, 22.05], [2.21, 6.63, 6.67], [0.0, 4.42, 6.59], [0.0, 4.43, 9.71], [2.21, 6.63, 9.73], [2.21, 6.63, 12.84], [0.0, 4.42, 12.84], [0.0, 4.42, 15.97], [2.21, 6.63, 15.97], [2.21, 6.62, 19.18], [8.83, 4.4, 19.18], [0.04, 4.51, 22.52], [2.21, 6.62, 22.31], [2.21, 11.05, 6.67], [0.0, 8.84, 6.59], [0.0, 8.85, 9.71], [2.21, 11.05, 9.73], [2.21, 11.05, 12.84], [0.0, 8.84, 12.84], [0.0, 8.84, 15.97], [2.21, 11.05, 15.97], [2.21, 10.96, 19.02], [8.83, 8.85, 19.18], [0.04, 8.73, 22.51], [2.21, 10.96, 22.05], [6.63, 2.21, 6.67], [4.42, 0.0, 6.59], [4.43, 0.0, 9.71], [6.63, 2.21, 9.73], [6.63, 2.21, 12.84], [4.42, 0.0, 12.84], [4.42, 0.0, 15.97], [6.63, 2.21, 15.97], [6.63, 2.27, 19.05], [4.44, 13.26, 18.97], [4.28, 13.25, 21.88], [6.62, 2.07, 22.46], [6.63, 6.63, 6.67], [4.42, 4.42, 6.59], [4.43, 4.43, 9.71], [6.63, 6.63, 9.73], [6.63, 6.63, 12.84], [4.42, 4.42, 12.84], [4.42, 4.42, 15.97], [6.63, 6.63, 15.97], [6.63, 6.62, 19.16], [4.43, 4.4, 19.18], [4.38, 4.51, 22.52], [6.62, 6.62, 22.23], [6.63, 11.05, 6.67], [4.42, 8.84, 6.59], [4.43, 8.85, 9.71], [6.63, 11.05, 9.73], [6.63, 11.05, 12.84], [4.42, 8.84, 12.84], [4.42, 8.84, 15.97], [6.63, 11.05, 15.97], [6.63, 10.97, 19.06], [4.43, 8.85, 19.18], [4.38, 8.73, 22.52], [6.63, 11.16, 22.46], [3.67, 6.61, 36.61], [5.15, 8.8, 35.85], [5.15, 4.43, 35.85], [3.67, 3.19, 35.36], [3.67, 10.04, 35.36], [5.15, 11.02, 34.44], [5.15, 2.21, 34.43], [5.14, 6.62, 34.32], [3.67, 8.81, 33.61], [3.67, 4.43, 33.61], [3.67, 13.25, 33.67], [5.14, 3.27, 32.79], [5.14, 9.97, 32.79], [3.67, 11.07, 31.96], [3.67, 2.17, 31.97], [3.67, 6.62, 31.93], [5.14, 8.82, 31.17], [5.14, 4.43, 31.17], [5.14, 13.25, 31.19], [3.67, 3.31, 30.34], [3.67, 9.94, 30.34], [5.14, 11.05, 29.5], [5.14, 2.2, 29.5], [5.13, 6.62, 29.46], [3.66, 8.82, 28.69], [3.66, 4.43, 28.69], [3.74, 13.25, 28.91], [5.13, 3.35, 27.87], [5.13, 9.9, 27.87], [6.62, 11.04, 27.09], [6.62, 2.2, 27.09], [6.62, 6.62, 27.0], [5.13, 8.84, 26.22], [5.13, 4.4, 26.22], [5.26, 13.25, 26.67], [3.69, 3.42, 25.19], [3.69, 9.82, 25.19], [5.21, 11.07, 24.81], [5.22, 2.17, 24.82], [3.63, 13.25, 24.77], [6.62, 6.61, 36.61], [8.1, 8.8, 35.85], [8.1, 4.43, 35.85], [6.62, 3.19, 35.36], [6.62, 10.04, 35.36], [8.09, 11.02, 34.44], [8.09, 2.21, 34.43], [8.09, 6.62, 34.32], [6.62, 8.81, 33.61], [6.62, 4.43, 33.61], [6.62, 13.25, 33.67], [8.09, 3.27, 32.79], [8.09, 9.97, 32.79], [6.62, 11.07, 31.96], [6.62, 2.17, 31.97], [6.62, 6.62, 31.93], [8.09, 8.82, 31.17], [8.09, 4.43, 31.17], [8.09, 13.25, 31.19], [6.62, 3.31, 30.34], [6.62, 9.94, 30.34], [8.09, 11.05, 29.5], [8.09, 2.2, 29.5], [8.1, 6.62, 29.46], [6.62, 8.79, 28.71], [6.62, 4.45, 28.71], [6.62, 13.25, 28.91], [8.1, 3.35, 27.87], [8.11, 9.9, 27.87], [0.71, 11.08, 26.97], [0.71, 2.16, 26.97], [0.74, 6.62, 26.97], [8.11, 8.84, 26.22], [8.11, 4.4, 26.22], [7.98, 13.25, 26.67], [6.62, 3.45, 25.34], [6.62, 9.79, 25.34], [8.02, 11.06, 24.81], [8.02, 2.17, 24.82], [6.62, 13.25, 24.37], [0.73, 6.61, 36.61], [2.2, 8.8, 35.85], [2.2, 4.43, 35.85], [0.73, 3.19, 35.36], [0.73, 10.04, 35.36], [2.2, 11.02, 34.44], [2.2, 2.21, 34.43], [2.2, 6.62, 34.32], [0.73, 8.81, 33.61], [0.72, 4.43, 33.61], [0.72, 13.25, 33.67], [2.2, 3.27, 32.79], [2.2, 9.97, 32.79], [0.72, 11.07, 31.96], [0.72, 2.17, 31.97], [0.72, 6.62, 31.93], [2.2, 8.82, 31.17], [2.2, 4.43, 31.17], [2.2, 13.25, 31.19], [0.72, 3.31, 30.34], [0.72, 9.94, 30.34], [2.2, 11.07, 29.47], [2.2, 2.18, 29.47], [2.2, 6.62, 29.45], [0.74, 8.82, 28.69], [0.74, 4.43, 28.69], [0.65, 13.25, 28.91], [2.2, 3.33, 27.82], [2.2, 9.91, 27.83], [3.68, 11.08, 26.97], [3.68, 2.16, 26.98], [3.65, 6.62, 26.97], [2.2, 8.86, 26.16], [2.2, 4.38, 26.15], [2.2, 13.25, 26.87], [0.71, 3.42, 25.18], [0.71, 9.82, 25.19], [2.2, 11.02, 24.6], [2.2, 2.22, 24.61], [0.76, 13.25, 24.77]], "relaxed_positions_A": [[2.21, 2.21, 6.67], [0.0, 0.0, 6.59], [0.0, 0.0, 9.71], [2.21, 2.21, 9.73], [2.21, 2.21, 12.84], [0.0, 0.0, 12.84], [0.0, 0.0, 15.97], [2.21, 2.21, 15.97], [2.21, 2.29, 19.02], [8.82, 13.26, 18.96], [0.12, 13.26, 21.87], [2.21, 2.3, 22.03], [2.21, 6.63, 6.67], [0.0, 4.42, 6.59], [0.0, 4.43, 9.71], [2.21, 6.63, 9.73], [2.21, 6.63, 12.84], [0.0, 4.42, 12.84], [0.0, 4.42, 15.97], [2.21, 6.63, 15.97], [2.21, 6.63, 19.19], [8.82, 4.41, 19.17], [0.04, 4.51, 22.52], [2.21, 6.63, 22.29], [2.21, 11.05, 6.67], [0.0, 8.84, 6.59], [0.0, 8.85, 9.71], [2.21, 11.05, 9.73], [2.21, 11.05, 12.84], [0.0, 8.84, 12.84], [0.0, 8.84, 15.97], [2.21, 11.05, 15.97], [2.21, 10.97, 19.02], [8.82, 8.84, 19.17], [0.04, 8.74, 22.52], [2.21, 10.96, 22.03], [6.63, 2.21, 6.67], [4.42, 0.0, 6.59], [4.43, 0.0, 9.71], [6.63, 2.21, 9.73], [6.63, 2.21, 12.84], [4.42, 0.0, 12.84], [4.42, 0.0, 15.97], [6.63, 2.21, 15.97], [6.63, 2.27, 19.07], [4.44, 13.26, 18.96], [4.29, 13.26, 21.87], [6.63, 2.1, 22.46], [6.63, 6.63, 6.67], [4.42, 4.42, 6.59], [4.43, 4.43, 9.71], [6.63, 6.63, 9.73], [6.63, 6.63, 12.84], [4.42, 4.42, 12.84], [4.42, 4.42, 15.97], [6.63, 6.63, 15.97], [6.63, 6.63, 19.21], [4.43, 4.41, 19.17], [4.37, 4.51, 22.52], [6.63, 6.63, 22.31], [6.63, 11.05, 6.67], [4.42, 8.84, 6.59], [4.43, 8.85, 9.71], [6.63, 11.05, 9.73], [6.63, 11.05, 12.84], [4.42, 8.84, 12.84], [4.42, 8.84, 15.97], [6.63, 11.05, 15.97], [6.63, 10.99, 19.07], [4.43, 8.84, 19.17], [4.37, 8.74, 22.52], [6.63, 11.15, 22.46], [3.68, 6.61, 36.64], [5.16, 8.81, 35.87], [5.16, 4.43, 35.88], [3.68, 3.19, 35.39], [3.68, 10.04, 35.39], [5.15, 11.03, 34.47], [5.15, 2.21, 34.46], [5.15, 6.62, 34.35], [3.68, 8.81, 33.64], [3.68, 4.43, 33.64], [3.68, 13.25, 33.7], [5.15, 3.27, 32.82], [5.15, 9.97, 32.82], [3.68, 11.08, 31.99], [3.68, 2.17, 31.99], [3.67, 6.62, 31.95], [5.15, 8.82, 31.2], [5.15, 4.43, 31.19], [5.15, 13.25, 31.22], [3.67, 3.31, 30.37], [3.68, 9.94, 30.37], [5.15, 11.04, 29.52], [5.15, 2.21, 29.52], [5.14, 6.62, 29.47], [3.67, 8.81, 28.71], [3.67, 4.44, 28.71], [3.73, 13.25, 28.93], [5.14, 3.35, 27.89], [5.14, 9.89, 27.89], [6.62, 11.03, 27.1], [6.62, 2.22, 27.11], [6.62, 6.62, 26.95], [5.14, 8.84, 26.23], [5.14, 4.4, 26.24], [5.23, 13.25, 26.69], [3.69, 3.41, 25.22], [3.69, 9.83, 25.22], [5.22, 11.09, 24.84], [5.22, 2.16, 24.84], [3.63, 13.25, 24.7], [6.63, 6.61, 36.64], [8.1, 8.81, 35.87], [8.1, 4.43, 35.88], [6.63, 3.19, 35.39], [6.63, 10.04, 35.39], [8.1, 11.03, 34.47], [8.1, 2.21, 34.46], [8.1, 6.62, 34.35], [6.63, 8.81, 33.64], [6.62, 4.43, 33.64], [6.62, 13.25, 33.7], [8.1, 3.27, 32.82], [8.1, 9.97, 32.82], [6.62, 11.08, 31.99], [6.62, 2.17, 31.99], [6.62, 6.62, 31.95], [8.1, 8.82, 31.2], [8.1, 4.43, 31.19], [8.1, 13.25, 31.22], [6.62, 3.31, 30.37], [6.62, 9.94, 30.37], [8.1, 11.04, 29.52], [8.1, 2.21, 29.52], [8.1, 6.62, 29.47], [6.62, 8.79, 28.73], [6.62, 4.45, 28.73], [6.62, 13.25, 28.93], [8.11, 3.35, 27.89], [8.11, 9.89, 27.89], [0.72, 11.06, 27.03], [0.72, 2.19, 27.03], [0.75, 6.62, 26.94], [8.11, 8.84, 26.23], [8.11, 4.4, 26.24], [8.02, 13.25, 26.69], [6.62, 3.46, 25.34], [6.62, 9.78, 25.34], [8.03, 11.09, 24.84], [8.03, 2.16, 24.84], [6.62, 13.25, 24.41], [0.73, 6.61, 36.64], [2.21, 8.81, 35.87], [2.21, 4.43, 35.88], [0.73, 3.19, 35.39], [0.73, 10.04, 35.39], [2.21, 11.03, 34.47], [2.2, 2.21, 34.46], [2.2, 6.62, 34.35], [0.73, 8.81, 33.64], [0.73, 4.43, 33.64], [0.73, 13.25, 33.7], [2.2, 3.27, 32.82], [2.2, 9.97, 32.82], [0.73, 11.08, 31.99], [0.73, 2.17, 31.99], [0.73, 6.62, 31.95], [2.2, 8.82, 31.2], [2.2, 4.43, 31.19], [2.2, 13.25, 31.22], [0.73, 3.31, 30.37], [0.73, 9.94, 30.37], [2.2, 11.06, 29.49], [2.2, 2.19, 29.49], [2.2, 6.62, 29.48], [0.74, 8.81, 28.71], [0.74, 4.44, 28.71], [0.68, 13.25, 28.93], [2.2, 3.35, 27.86], [2.2, 9.9, 27.86], [3.69, 11.06, 27.03], [3.68, 2.19, 27.03], [3.66, 6.62, 26.94], [2.2, 8.87, 26.17], [2.2, 4.37, 26.17], [2.2, 13.25, 26.83], [0.71, 3.41, 25.22], [0.71, 9.83, 25.22], [2.2, 11.02, 24.58], [2.2, 2.23, 24.58], [0.78, 13.25, 24.71]], "largest_force_eV_per_A": 0.03}, "run_times": ["structure search with the learned potential PET-MAD and D3 (192 atoms): 289 s on 16 vCPUs (AMD EPYC).", "r²SCAN+rVV10 potentials and edges of a bulk crystal in our DFT code (2 atoms): 7 s on 16 vCPUs (Intel Xeon).", "HSE06 band edges of a bulk crystal in our DFT code (2 atoms): 6 s on 16 vCPUs (AMD EPYC).", "r²SCAN+rVV10 relaxation of a slab in our DFT code, 3 runs (72 to 192 atoms): 60 to 901 s each on 16 vCPUs (AMD EPYC).", "r²SCAN+rVV10 single point of a slab in our DFT code (192 atoms): 503 s on 60 vCPUs (Intel Xeon).", "r²SCAN+rVV10 single point of a slab in our DFT code, 2 runs (72 to 120 atoms): 191 to 294 s each on 16 vCPUs (AMD EPYC, Intel Xeon)."]}